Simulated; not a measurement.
{"property": "how strain changes a point defect's energies", "host": "silicon", "formula": "Si", "defect": "Al on a site of Si paired with an interstitial Co", "symbol": "Al_Si–Co_i", "method": "Plane-wave PAW DFT, in a supercell of 256 sites with one k-point away from Γ, Gaussian smearing of 0.01 eV and no symmetry, at 0 K and without vibrations, dispersion or spin–orbit coupling. Each charge starts from its own lowest site, structure and spin, which a search of many sites, rebonded shapes and random moves had found in r²SCAN and HSE06, without strain and with an older build. HSE06 relaxed the atoms to 0.005 eV/Å without strain, and to 0.01 at each strain of the series. DD-r²SCAN and r²SCAN each moved the atoms again, without strain. Each method has its own lattice and elastic constants, and its cutoff's middle is 390 eV in HSE06, 570 eV in DD-r²SCAN and 570 eV in r²SCAN. DD-r²SCAN is a dielectric-dependent global hybrid on r²SCAN, whose 8.5% of exact exchange is the inverse of r²SCAN's optical permittivity. G₀W₀ gives only the slope of the host's gap, on r²SCAN's orbitals and lattice and among 6×6×6 k-points, and warned that its gap or screening isn't converged. Each relaxed cell was searched for lower electronic states, with an open shell's net spin held. A strained one starts from the unstrained structure and magnetic order, so another form may come lower under strain. Dipoles come from the stress less the perfect supercell's, averaged over the defect's own symmetry.", "known_error": "Against measurements, and as a share of their mean size, HSE06 missed the volumes of 12 dopants in Si, Ge, GaAs and diamond by 20% on average, the pressure shifts of 16 levels in Si, Ge, GaAs and InP by 19%, and the traceless dipoles of 6 defects in Si and diamond by 26%, with every clear sign right. Most of those levels' shifts are largely the band's own. No other host was checked, and so no oxide or nitride.", "definitions": "Strain and stress are positive in tension. The conventional cell's a lies along x and its b in the plane of x and y, and tensors are listed as xx, yy, zz, yz, xz and xy. The elastic dipole is minus the formation energy's slope in the strain, with the atoms' chemical potentials fixed. The relaxation volume is that energy's slope in the pressure, where 1 Å³ is 6.24 meV/GPa. It's the crystal's change of volume at a fixed number of sites. An atom's listed neighbours are only its nearest, and may leave out bonds that are over about a tenth longer. Under biaxial strain the crystal is a film on the named plane with a free face, and under uniaxial stress a bar along the named direction with free sides, both by linear elasticity. Slopes are for the printed orientation under each equivalent plane or direction. The series takes at each sign the one that lowers the energy most, as if the defect could turn.", "notes": [], "host_crystal": {"space_group": "Fd-3m", "a_b_c_Å": {"HSE06": [5.439, 5.439, 5.439], "DD-r²SCAN": [5.438, 5.438, 5.438], "r²SCAN": [5.444, 5.444, 5.444]}, "volume_per_atom_Å3": {"HSE06": 20.11, "DD-r²SCAN": 20.1, "r²SCAN": 20.17}, "bulk_modulus_GPa": {"HSE06": 98, "DD-r²SCAN": 99, "r²SCAN": 97}, "elastic_constants_in_HSE06_GPa": {"C11": 169, "C12": 63, "C44": 81}, "band_gap_eV": {"HSE06": 1.14, "DD-r²SCAN": 1.13, "r²SCAN": 0.77}, "gap_under_pressure_meV_per_GPa": {"HSE06": -17.8, "DD-r²SCAN": -17.0, "r²SCAN": -17.7, "G₀W₀": -15.4}}, "states": [{"charge": 0, "net_spin_μB": 2, "structure_in_HSE06": {"point_group_within_0.04_Å": "3m", "in_words": "One Al has 4 Si at 2.38 to 2.47 Å and 1 Co at 2.42 Å, and lies on a site of Si, which in the perfect crystal has 4 neighbours at a mean 2.35 Å. One Co lies between the sites, with 1 Al at 2.42 Å, 3 Si at 2.46 to 2.47 Å and 6 Si at 2.70 to 2.77 Å. The largest moments, in μB, are 1.76 on Co.", "nearest_atoms_Å": ["Al -0.70 0.70 -0.70", "Co 0.70 -0.70 0.70", "Si -2.07 2.07 -2.07", "Si -0.66 -2.15 2.15", "Si 0.78 2.00 0.78", "Si -2.00 -0.78 0.78", "Si 2.15 0.66 2.15", "Si 2.15 -2.15 -0.66", "Si 0.78 -0.78 -2.00", "Si 0.74 -0.74 3.47", "Si 0.74 -3.47 0.74", "Si 3.47 -0.74 0.74"]}, "Bader_charges_and_volumes_in_HSE06": "Al +1.93 e and 7.5 Å³; Co +0.19 e and 13.1 Å³", "elastic_dipole_eV": {"HSE06": [5.0, 5.0, 5.0, -0.7, 0.7, -0.7], "DD-r²SCAN": [4.5, 4.5, 4.5, -0.8, 0.8, -0.8], "r²SCAN": [3.9, 3.9, 3.9, -0.9, 0.9, -0.9]}, "relaxation_volume_Å3": {"HSE06": 8.2, "DD-r²SCAN": 7.3, "r²SCAN": 6.4}, "slopes_of_the_formation_energy": {"meV_per_%_of_biaxial_strain": {"(0 0 1), (0 1 0), (1 0 0)": {"HSE06": -63, "DD-r²SCAN": -57, "r²SCAN": -49}}, "meV_per_%_of_strain_under_uniaxial_stress": {"[1 1 0], [1 0 -1], [0 1 1]": {"HSE06": -22, "DD-r²SCAN": -18, "r²SCAN": -13}, "[1 -1 0], [1 0 1], [0 1 -1]": {"HSE06": -37, "DD-r²SCAN": -35, "r²SCAN": -33}}}}], "agreement_of_the_methods": "Each of the defect's volumes and slopes has 3 methods. Of the 4 that aren't close to zero, they agree on every sign, and their range is a median 22% of the largest size.", "series_in_HSE06": {"hydrostatic_pressure": {"volume_change_%": [-1.5, 0.0, 1.5], "pressure_GPa": [1.52, 0.0, -1.42], "band_gap_eV": [1.109, 1.136, 1.162], "charge_0": {"change_in_formation_energy_meV": [76, 0, -74], "mean_distance_from_Al_to_its_4_nearest_Si_Å": [2.432, 2.443, 2.454], "mean_distance_from_Co_to_its_1_nearest_Al_Å": [2.418, 2.425, 2.432]}}, "biaxial_strain_on_(0 0 1)_unless_another_is_named": {"strain_%": [-2.0, -1.0, 0.0, 1.0, 2.0], "stress_GPa": [-3.92, -1.9, 0.0, 1.8, 3.49], "volume_change_per_unit_strain": 1.26, "band_gap_eV": [0.89, 1.015, 1.136, 0.965, 0.799], "charge_0": {"change_in_formation_energy_meV": [123, 62, 0, -64, -129], "mean_distance_from_Al_to_its_4_nearest_Si_Å": [2.424, 2.434, 2.443, 2.453, 2.463], "mean_distance_from_Co_to_its_1_nearest_Al_Å": [2.413, 2.419, 2.425, 2.431, 2.437]}}, "uniaxial_stress_along_[1 1 0]_unless_another_is_named": {"strain_%": [-1.0, 0.0, 1.0], "stress_GPa": [-1.76, 0.0, 1.7], "volume_change_per_unit_strain": 0.59, "band_gap_eV": [1.027, 1.136, 1.048], "charge_0": {"direction": ["[1 1 0]", null, "[1 -1 0]"], "change_in_formation_energy_meV": [21, 0, -38], "mean_distance_from_Al_to_its_4_nearest_Si_Å": [2.439, 2.443, 2.448], "mean_distance_from_Co_to_its_1_nearest_Al_Å": [2.425, 2.425, 2.431]}}}, "run_times": ["HSE06 relaxation and search for lower states of the perfect supercell, in the DFT code (256 atoms): 30 s on one H200.", "HSE06 relaxation and search for lower states, in the DFT code (257 atoms): 62 s on one H100.", "HSE06 relaxations and searches for lower states under strain of the perfect supercell, in the DFT code, 2 runs (256 atoms): 59 to 105 s each on one H100.", "HSE06 relaxations and searches for lower states under strain of the perfect supercell, in the DFT code, 2 runs (256 atoms): 61 to 65 s each on one H200.", "HSE06 relaxations and searches for lower states under strain, in the DFT code (257 atoms): 355 s on one H100.", "DD-r²SCAN relaxation and search for lower states of the perfect supercell, in the DFT code (256 atoms): 62 s on one H200.", "DD-r²SCAN relaxation and search for lower states, in the DFT code (257 atoms): 97 s on one H100.", "r²SCAN relaxation and search for lower states of the perfect supercell, in the DFT code (256 atoms): 229 s on 16 vCPUs (AMD EPYC).", "r²SCAN relaxation and search for lower states, in the DFT code (257 atoms): 358 s on 16 vCPUs (AMD EPYC)."]}